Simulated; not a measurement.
{"formula": "La3RhC4", "space_group": "C2/m", "property": "plasma frequency and Fermi velocity", "method": {"name": "r²SCAN", "program": "The DFT code and BoltzTraP2 26.3.1", "known_error": "In our tests on 28 metals, its plasma frequencies missed the measured ones by 13% in the median and were mostly too high, most of all in the magnets Fe and FeSn, at 1.7 and 2.6 times the measured."}, "notes": ["BoltzTraP2 interpolated the bands from 5826 irreducible k-points. The sums over the Fermi surface are at 300 K, without spin–orbit coupling. The plasma frequency is Drude's, unscreened. All electrons are taken to have one mean free path λ, which isn't calculated. Correlations that make electrons heavier are left out."], "values": {"plasma_frequency_eV": 2.12, "rms_fermi_velocity_1e5_m_per_s": 3.77, "resistivity_times_mean_free_path_1e-16_ohm_m2": 44.2, "lowest_plasma_frequency_eV": 1.79, "highest_plasma_frequency_eV": 2.6, "resistivity_times_mean_free_path_along_best_axis_1e-16_ohm_m2": 30.3, "resistivity_times_mean_free_path_along_worst_axis_1e-16_ohm_m2": 64.2}, "structure": {"cell": {"a": 17.048, "b": 3.857, "c": 4.387, "beta": 98.36}, "sites": [["La", "2a", 0, 0, 0], ["La", "4i", 0.1762, 0, 0.7182], ["Rh", "2d", 0, 0.5, 0.5], ["C", "4i", 0.3292, 0, 0.7734], ["C", "4i", 0.3982, 0, 0.6698]], "relaxed_in": "r²SCAN", "starting_structure": "a guess, made by putting other elements into a known structure and scaling its cell"}, "ground_state": {"method": "r²SCAN", "program": "dft", "energy_above_hull_meV_per_atom": 34, "magnetic_order": "none"}, "notes_on_the_results": {"notes": ["The plasma frequency is 2.60 eV at 11° from [10−1], 1.87 along b and 1.79 at 24° from the normal to the ab plane, with a root mean square of 2.12. On their own k-mesh, these sums have 0.22 states per eV and atom at the Fermi level.", "The resistivity times λ is 30.3 × 10⁻¹⁶ Ω m² at 15° from [10−1], 51.9 along b and 64.2 at 29° from the normal to the ab plane, with a harmonic mean of 44.2.", "The remaining notes are on the crystal's structure and ground state.", "The crystal's relaxation began in space group P-1 with 8 atoms in the primitive cell, and ended within 0.03 Å of the higher symmetry of space group C2/m."]}, "run_times": {"this_property": ["r²SCAN single point with band energies, 9 runs (8 atoms, 320 k-points): from 10 s (bands at 320 k-points) to 26 s (bands at 786 k-points) on 16 vCPUs, summing to 2.5 min.", "BoltzTraP2, band interpolation and Boltzmann transport, 3 runs (8 atoms, 4 bands): from 4 s (271 irreducible k-points) to 18 s (1,981 irreducible k-points) on 4 vCPUs (AMD EPYC), summing to 27 s.", "BoltzTraP2, band interpolation and Boltzmann transport (8 atoms, 4 bands, 5,826 irreducible k-points): 70 s on 32 vCPUs (Intel Xeon).", "Together these used 79 vCPU-minutes."]}}